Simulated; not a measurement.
{"property": "ideal tensile strength", "host": "Ni3Si", "host_structure": "L1₂", "load": "tension along [1 1 0]", "series": ["Ideal strengths of L1₂ Ni3Si", "The ideal strength of L1₂ crystals in tension along [1 1 0]"], "definition": "The crystal is stretched along [1 1 0], which is z, with its atoms and the other five stresses relaxed. The x axis is along [0 0 1]. The ideal strength is the first peak of the true stress against the engineering strain, along a path that keeps the cell's periodicity and the symmetry that the load leaves. It is an upper bound for a crystal with no defects, and real ones usually fail far below it.", "method": "r²SCAN, PBEsol and RPBE each relaxed the crystal and followed its own path, in VASP 6.6.1 (a patched build), in a cell of 4 atoms with 3,456 k-points and Methfessel–Paxton smearing of 0.2 eV. All values are from plane waves to 600 eV and the PAW datasets Ni_sv_GW and Si. Stresses were corrected for the basis's Pulay stress. An optimiser of ours relaxed whatever the load's symmetry leaves free, until what was left should change the stress by about 1% or 0.02 GPa, though a point, even the peak, can be some 6% high where the crystal is about to give way. The highest point was then nudged, within that symmetry, and relaxed again more tightly. A fall of under 2% or 0.12 GPa isn't counted as a peak. The peak is the highest calculated point, so its strain can be off by half a step, and its stress can be about 2% low. The runs had no spin, and at the highest stress a start from parallel moments found no lower state. r²SCAN's path was tested near its highest stress, and further back if it was unstable there. The test took the phonons by finite displacements (Phonopy), at the 8 wavevectors of a supercell of 32 atoms with 216 k-points, and long waves in every direction from the elastic constants under that stress. It misses instabilities at other wavevectors, and any that has healed by that strain. Wavevectors are in the conventional cell's reciprocal vectors. There is no spin–orbit coupling, zero-point motion or temperature.", "known_errors": "On the cases calculated so far, the main method missed its check against published measurements, most of them taken from abstracts or at second hand: the limit in tension should be at least the strength of the best whiskers, nanowires and sheets, and was 2.4 times that at the median of 31 axes. But it was over 10% below in 5, mostly fcc metals along [1 1 0], whose measurements are themselves doubtful. Over all, the order was right in 84% of the pairs whose measurements differ by over 30%. In a sample of cases, a finer k-mesh with less smearing moved most peaks by under 1%, but several metals' by up to 7%. Where a curve pauses, the mesh can also decide whether that pause counts as the first peak, and so change the value severalfold. Single points in a second code, our DFT code, on the same structures gave most peak stresses within 2%, and all over 1 GPa within 6%. A metal's first slope is less certain than its peak. ", "peak_stress_GPa": {"r2SCAN": 15.5, "PBEsol": 15.4, "RPBE": 12.8}, "agreement": "The methods span 2.7 GPa, or 19% of their mean size.", "strain_at_the_peak_percent": {"r2SCAN": 9.3, "PBEsol": 10.0, "RPBE": 10.0}, "how_the_path_ends": {"r2SCAN, PBEsol and RPBE": "The stress passes through a smooth peak."}, "earlier_instability": "In r²SCAN the path becomes unstable at about 3.7% strain and 9.35 GPa, which is 60% of its highest stress, by a soft phonon at q = (0.5, 0.5, 0.5). Beyond that the crystal would leave this path. It may fail there, or turn into a less symmetric form that carries more, which wasn't followed.", "peak_stress_over_modulus_under_this_load_r2SCAN": 0.048, "unstrained_crystal": {"space_group": "Pm-3m (221)", "conventional_cell_to_which_the_indices_refer": {"r2SCAN": {"a_ang": 3.463}, "PBEsol": {"a_ang": 3.463}, "RPBE": {"a_ang": 3.533}}, "modulus_under_this_load_from_the_elastic_constants_r2SCAN_GPa": 327, "the_same_from_a_parabola_through_the_path's_first_three_points_r2SCAN_GPa": 322, "structure_r2SCAN": {"cell_ang": [[0.0, 2.448, 2.448], [0.0, -2.448, 2.448], [3.463, 0.0, 0.0]], "atoms_ang": ["Ni 1.731 -1.224 1.224", "Ni 1.731 1.224 1.224", "Ni 0.000 0.000 2.448", "Si 0.000 0.000 0.000"]}}, "path_r2SCAN": {"columns": ["strain_percent", "stress_GPa", "energy_meV_per_atom", "volume_change_percent", "strain_along_x_percent", "strain_along_y_percent", "the_Ni–Si_bond_that_stretches_most_ang"], "rows": ["0.0 | 0.02 | 0.0 | 0.0 | 0.0 | 0.0 | 2.448", "1.0 | 3.06 | 1.1 | 0.4 | -0.5 | -0.1 | 2.473", "2.5 | 6.98 | 6.0 | 1.1 | -1.2 | -0.2 | 2.51", "5.0 | 11.8 | 21.2 | 2.1 | -2.5 | -0.3 | 2.571", "7.5 | 14.7 | 42.1 | 2.9 | -3.8 | -0.5 | 2.632", "8.1 | 15.2 | 47.7 | 3.0 | -4.2 | -0.5 | 2.647", "8.8 | 15.4 | 53.6 | 3.1 | -4.7 | -0.5 | 2.663", "9.3 | 15.5 | 58.7 | 3.2 | -5.0 | -0.6 | 2.676", "10.0 | 15.4 | 65.5 | 3.3 | -5.5 | -0.5 | 2.693", "12.5 | 14.5 | 88.2 | 3.6 | -7.4 | -0.6 | 2.754"]}, "tests_of_stability_r2SCAN": {"columns": ["strain_percent", "lowest_phonon", "stiffness_of_the_softest_long_wave_GPa"], "rows": ["2.5 | 1.28 THz at q = (0.5, 0.5, 0.5) | 76.7", "5.0 | 1.30i THz at q = (0.5, 0.5, 0.5) | 54.8", "8.1 | 2.53i THz at q = (0.5, 0.5, 0.5) | 17.3"]}, "path_PBEsol_strain_percent_and_stress_GPa": "0.0 0.04; 1.0 3.02; 2.5 6.81; 5.0 11.6; 7.5 14.5; 8.8 15.2; 10.0 15.4; 11.2 15.1; 12.5 14.4", "path_RPBE_strain_percent_and_stress_GPa": "0.0 0.0; 1.0 2.54; 2.5 5.75; 5.0 9.72; 7.5 12.1; 8.8 12.7; 10.0 12.8; 11.2 12.6; 12.5 12.0", "at_the_highest_stress_r2SCAN": {"space_group": "Cmmm (65)", "stresses_xx_yy_zz_yz_xz_xy_GPa_tension_positive": [0.02, 0.01, 15.5, 0.0, 0.0, 0.0], "bonds_in_the_cell_with_their_lengths_unstrained_and_here_ang": ["2 Ni–Ni: 2.45 to 2.68", "2 Ni–Si: 2.45 to 2.68", "8 Ni–Ni: 2.45 to 2.44", "8 Ni–Si: 2.45 to 2.44", "2 Ni–Ni: 2.45 to 2.43", "2 Ni–Si: 2.45 to 2.43"], "structure": {"cell_ang": [[0.0, 2.435, 2.676], [0.0, -2.435, 2.676], [3.289, 0.0, 0.0]], "atoms_ang": ["Ni 1.645 -1.217 1.338", "Ni 1.645 1.217 1.338", "Ni 0.000 0.000 2.676", "Si 0.000 0.000 0.000"]}}, "run_times": ["r²SCAN relaxation of the crystal, in VASP (4 atoms): 298 s on 16 vCPUs (AMD EPYC).", "r²SCAN relaxations along the path, in VASP, 2 runs (4 atoms): 1,217 to 1,322 s each on 16 vCPUs (AMD EPYC).", "r²SCAN single point at the peak, and a trial of moments, in VASP (4 atoms): 819 s on 16 vCPUs (AMD EPYC).", "r²SCAN phonons and stiffness of the unstrained crystal, in VASP (32 atoms): 4,963 s on 32 vCPUs (AMD EPYC).", "r²SCAN phonons and stiffness of the strained crystal, in VASP, 3 runs (32 atoms): 12,707 to 18,761 s each on 32 vCPUs (AMD EPYC).", "PBEsol relaxation of the crystal, in VASP (4 atoms): 33 s on 16 vCPUs (AMD EPYC).", "PBEsol relaxations along the path, in VASP (4 atoms): 1,282 s on 16 vCPUs (AMD EPYC).", "RPBE relaxation of the crystal, in VASP (4 atoms): 37 s on 16 vCPUs (AMD EPYC).", "RPBE relaxations along the path, in VASP (4 atoms): 1,005 s on 16 vCPUs (AMD EPYC)."]}